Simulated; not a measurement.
{"reaction": "Ru(C6H6)(chd) + O → Ru(cyclo[CH2CHCHCHCHCH])(C6H6) + OH", "what": "Abstraction in the gas: O takes H from C.", "abbreviations": {"chd": "1,3-cyclohexadiene, C6H8", "C6H6": "benzene, C6H6"}, "about": "One reaction of two uncharged molecules in the gas. The first is a precursor for atomic layer or chemical vapour deposition, a fragment of one or the product of its earlier exchanges, and the other a co-reactant, etchant, by-product or radical that it may meet. Such reactions run where doses overlap, and are only analogues of those on a surface. The reaction was listed by rule, so the same pair may react faster in another way, and its molecules may never have been made. Each is taken as a monomer, though some, such as BH3 and many of Al's, dimerise. Formulas show which atoms are joined, and no multiple bonds.", "method": {"program": "PySCF 2.15.1, in Gaussian basis sets with density fitting. Elements beyond Kr have scalar-relativistic core potentials, and lighter ones no relativity.", "search": "The learned potential OrbMol-v2 searched each molecule's shapes, conformers and spins. It sought the path from random guesses with the bonds half made, and by drawing the free molecules together, and followed each saddle down on both sides. Isomers of one complex are taken to interconvert freely.", "structures": "The lowest few forms of each molecule and the lowest path's saddles were relaxed in ωB97X-D3(BJ), in def2-TZVP with def2-SVP on C and H. So were that path's intermediates, and the reactants' complex and the deepest one where the potential binds them by over 34 kJ/mol, in one whole spin. That functional also gave the harmonic vibrations (by finite differences), the dipoles, the Mayer bond orders and the Hirshfeld charges, whose free atoms are spherical, spin-restricted Hartree–Fock ones. A structure that is marked as repeated is ωB97X-V's instead, as are its vibrations.", "energies": "Single points on those structures in def2-TZVPD, with no counterpoise correction. ωB97M-V is the main method, and each molecule has the spin that is lowest in it. Open shells are unrestricted, and so is a singlet saddle, pair's complex or molecule with a partly filled d shell, where ωB97X-D3(BJ) finds that lower. Those states were tested for stability only in that functional, from which the others start. The d⁰ molecules of Cr, Ru and Os were tested too, unless a doubt says otherwise, but are taken as open shells only where all four functionals prefer that by 8 kJ/mol or more, since exact exchange favours it. Other singlet molecules are restricted and untested. r²SCAN has no exact exchange, and usually puts barriers too low. Spin–orbit coupling is left out, but for the levels of free O, OH and halogen atoms, which are from separate first-order PBE0 runs in our DFT code.", "thermal_terms": "Ideal gases at 1 bar, of rigid rotors with unscaled harmonic vibrations, each in one conformer. The entropy of modes under about 100 cm⁻¹ is damped by Grimme's formula. All the methods share these terms.", "rates": "Transition-state theory from the free reactants over each saddle, with Eckart's tunnelling. That is in series with their meeting, as hard spheres 5 Å across, and with the products' parting, by detailed balance with such a meeting (or for a single product, with its falling apart at kT/h). They're forward rates, in the limit of high pressure, with any complex in a steady state. An error of 10 kJ/mol changes one eightfold at 300 °C. The shared entropies' error can be tenfold too, and isn't in the spread."}, "known_errors": ["Against measurements on small molecules, ωB97M-V missed three of our five marks. Its reaction enthalpies are off by 7 kJ/mol on average (8%) in 27 cases with no transition metal, which passed, and by 20 (24%) in 14 with one, which missed. Its 16 rates of abstraction are off threefold on average, which passed. Its 12 other rates are off twentyfold, and their changes between like cases by 106%, which missed. The worst are its only two of transition metals: Ti(NMe2)4 with NH3 is ten million times too slow, for no known reason, and Fe(CO)4 with H2, which changes spin, 20,000 times too fast. Its 20 activation energies are off by 7 kJ/mol (42%), which missed. In that order CCSD(T), which lacks that Ti case, is off by 6%, 16%, elevenfold, eightfold and 21%. Four more cases have no calculated rate. Nearly all the rates are of silanes and germanes, and none is of Mo, W, Ru, Rh or Ir, nor of an exchange between centres, a silylation, an addition to an oxo or a transfer of O.", "In 47 random cases with a rate, most of them small, a separate search from other random starts gave one over ten times higher in 1 (2%), by 300,000 times, and over ten times lower in 2.", "DFT refines only the potential's lowest saddle for a stage, unless that fails. "], "molecules": {"Ru(C6H6)(chd)": {"spin": "singlet", "reacting_bonds": ["C–H 1.10 Å, order 0.94"], "charges_e": ["Ru +0.32", "C -0.08"], "dipole_D": 2.07, "symmetry_number": 1}, "O": {"spin": "triplet", "dipole_D": 0.0, "symmetry_number": 1}, "Ru(cyclo[CH2CHCHCHCHCH])(C6H6)": {"spin": "doublet", "charges_e": ["Ru +0.29"], "dipole_D": 1.59, "symmetry_number": 1}, "OH": {"spin": "doublet", "reacting_bonds": ["O–H 0.98 Å, order 0.99"], "charges_e": ["O -0.17"], "dipole_D": 1.75, "symmetry_number": 1}}, "reaction_enthalpy_at_298_K_kJ_mol": {"ωB97M-V": -76.8, "PW6B95-D3(BJ)": -79.4, "PBE0-D3(BJ)": -75.2, "r²SCAN-D4": -90.9, "range": "15.7 kJ/mol, 19% of their mean size", "signs": "agree"}, "of_which_zero_point_kJ_mol": -14.3, "reaction_entropy_at_298_K_J_mol_K": 29.1, "ωB97M-V_reaction_free_energy_at_1_bar_kJ_mol": {"100 °C": -87.7, "200 °C": -90.8, "300 °C": -94.0, "400 °C": -97.2}, "paths": [{"whole_spin": "triplet", "tries": 80, "path": "The lowest found. A lower one may exist.", "stages": [{"no_saddle_in_DFT": "On the potential the free reactants can fall together into the products' complex with no barrier. ωB97X-D3(BJ) single points at 19 places on that approach, from +4 to -57 kJ/mol over those molecules in their lowest spins, rise by 9 kJ/mol, so there may be a barrier of up to about that, but a search from their top found no saddle of this reaction."}], "lowest_complexes_found": [{"what": "the products' complex", "enthalpy_over_the_free_reactants_at_298_K_kJ_mol": {"ωB97M-V": -266.5, "PW6B95-D3(BJ)": -256.2, "PBE0-D3(BJ)": -252.9, "r²SCAN-D4": -283.4, "range": "30.5 kJ/mol, 12% of their mean size", "signs": "agree"}, "entropy_at_298_K_J_mol_K": -94.4, "parting": ["C–H 4.02 Å, order 0.00"], "forming": ["O–H 0.96 Å, order 0.97"], "other_bonds_between_the_two": ["Ru–O 1.97 Å, order 0.81"], "charge_on_the_first_reactants_atoms_e": 0.45, "spin_on_them": 1.88}]}], "rates": {"no_saddle": "The methods enter only by the reaction's free energy, so their agreement says nothing of the rate's error.", "°C": [100, 200, 300, 400], "log10_rate_constant_cm3_per_molecule_and_s": {"hard spheres": [-9.2, -9.2, -9.2, -9.1]}, "ωB97M-V_log10_chance_per_collision": [0.0, 0.0, 0.0, 0.0], "ωB97M-V_limited_at_300_°C_by": "the reactants' meeting, so this is only a ceiling, and the need to line up can make the real rate far lower"}, "doubts": ["Some of these results are doubtful; see the notes after them."], "notes_on_the_results": {"doubts": ["A stage of the triplet path has no saddle in DFT, and its rate takes that stage to be no bottleneck.", "At 100 °C and 1 bar a complex's free energy in ωB97M-V is 143 kJ/mol under both the free reactants' and the products'. So once collisions have cooled it the pair can be held there, and the products may come far more slowly than this rate, which counts only free reactants."]}, "run_times": ["search over shapes, conformers and spins, with the learned potential OrbMol-v2, 2 runs (26 to 27 atoms): 127 to 185 s each on 16 vCPUs (AMD EPYC, Intel Xeon).", "ωB97X-D3(BJ) relaxations and vibrations, and single points in four functionals, in PySCF, 2 runs (26 to 27 atoms): 5,092 to 7,426 s each on 8 vCPUs (AMD EPYC).", "ωB97X-D3(BJ) relaxations and vibrations, and single points in four functionals, in PySCF, 2 runs (1 to 2 atoms): 5 to 7 s each on 4 vCPUs (AMD EPYC).", "search over shapes, conformers and spins, with the learned potential OrbMol-v2 (2 atoms): 9 s on 4 vCPUs (Intel Xeon).", "search for a reaction's path, with the learned potential OrbMol-v2 (28 atoms): 1,545 s on 16 vCPUs (AMD EPYC).", "ωB97X-D3(BJ) single points along a path, and a saddle search from its top, in PySCF (28 atoms): 17,812 s on 16 vCPUs (AMD EPYC).", "ωB97X-D3(BJ) relaxation of a complex, its vibrations, and single points in four functionals, in PySCF, 2 runs (28 atoms): 4,282 to 5,106 s each on 16 vCPUs (AMD EPYC).", "ωB97X-V relaxation of a complex, its vibrations, and single points in four functionals, in PySCF (28 atoms): 6,087 s on 32 vCPUs (AMD EPYC)."]}